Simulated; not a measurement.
{"series": "Adsorption of the compounds SiX4 on bare β-Si₃N₄(0001)", "what_changes": "the ligands", "about": "These values are gathered from the members' own records, and the series may have further members that aren't given here. A pair of members is compared in the methods that have both. The methods disagree on it if two put it in opposite orders, each by more than any stated margin, and it's otherwise too close to tell if one is within that margin. Signs are counted likewise. A percentage is null where the mean size is within the margin. Agreement between methods doesn't show that they're right.", "quantities": [{"quantity": "adsorption energy, in eV", "methods_and_checks": ["Plane-wave PAW DFT, with one adsorbate in a periodic slab's cell. A learned potential proposed the poses, r²SCAN+rVV10 relaxed the best, and the other functionals took its lowest structure, which they relaxed again on metals and left as it was elsewhere, so another form may be lower in them. Each value is for the lowest structure found in which the adsorbate stays whole, counted from the clean slab and the free adsorbate, and is negative for binding. A member that reacted in every start, or in effect in its lowest structure, is missing. Reactions weren't searched for and no barrier was calculated, so a member with no remark on a lower product may be only metastable too. Members can also differ in their cell, as each one's coverage shows, and unlike surfaces in their slab's thickness and in how fully they're ended."], "members": [{"member": "SiH4", "note": "0.7 per nm²; H bonded to the surface's Si at 1.64 Å; counted from a metastable form of the clean slab; the search also met a lower product of a reaction, at -3.94 eV in r²SCAN+rVV10; its class is unchecked against measurements", "r²SCAN+rVV10": -0.98, "rev-vdW-DF2": -0.9, "RPBE-D3": -0.84, "HSE06-D3": -1.09, "ωB97M-V": -0.97}, {"member": "SiF4", "note": "0.7 per nm²; Si bonded to the surface's N at 1.82 Å, with 1 Si–F bond much stretched; counted from a metastable form of the clean slab; the search also met a lower product of a reaction, at -4.08 eV in r²SCAN+rVV10; its class is unchecked against measurements; its own record has a doubt", "r²SCAN+rVV10": -0.96, "rev-vdW-DF2": -0.65, "RPBE-D3": -0.39, "HSE06-D3": -0.95, "ωB97M-V": -0.96}, {"member": "SiCl4", "note": "0.7 per nm²; Si bonded to the surface's N at 1.72 Å; counted from a metastable form of the clean slab; the search also met a lower product of a reaction, at -3.32 eV in r²SCAN+rVV10; its class is unchecked against measurements", "r²SCAN+rVV10": -2.9, "rev-vdW-DF2": -2.62, "RPBE-D3": -2.29, "HSE06-D3": -3.26, "ωB97M-V": -2.96}, {"member": "SiMe4", "note": "0.7 per nm²; C bonded to the surface's Si at 2.01 Å; counted from a metastable form of the clean slab; the search also met a lower product of a reaction, at -7.72 eV in r²SCAN+rVV10; its class is unchecked against measurements", "r²SCAN+rVV10": -1.19, "rev-vdW-DF2": -1.04, "RPBE-D3": -0.99, "HSE06-D3": -1.36, "ωB97M-V": -1.2}, {"member": "Si(OEt)4", "note": "0.7 per nm²; O bonded to the surface's Si at 1.65 Å, with 1 Si–O bond much stretched; counted from a metastable form of the clean slab; its class is unchecked against measurements; its own record has a doubt", "r²SCAN+rVV10": -5.48, "rev-vdW-DF2": -4.89, "RPBE-D3": -4.53, "HSE06-D3": -5.73, "ωB97M-V": -5.74}], "agreement": {"margin": 0.05, "all methods": {"on_each_member's_sign": {"agree": 5, "disagree": 0}, "on_each_pair's_order": {"agree": 9, "disagree": 0, "too_close_to_tell": 1}}, "rev-vdW-DF2 against r²SCAN+rVV10": {"on_each_member's_sign": {"agree": 5, "disagree": 0}, "on_each_pair's_order": {"agree": 9, "disagree": 0, "too_close_to_tell": 1}, "mean_difference": 0.282, "mean_absolute_difference_as_percent_of_the_mean_size": 12.3, "mean_absolute_difference_in_changes_between_members_as_percent_of_their_mean_size": 10.8}, "RPBE-D3 against r²SCAN+rVV10": {"on_each_member's_sign": {"agree": 5, "disagree": 0}, "on_each_pair's_order": {"agree": 9, "disagree": 0, "too_close_to_tell": 1}, "mean_difference": 0.494, "mean_absolute_difference_as_percent_of_the_mean_size": 21.5, "mean_absolute_difference_in_changes_between_members_as_percent_of_their_mean_size": 18.5}, "HSE06-D3 against r²SCAN+rVV10": {"on_each_member's_sign": {"agree": 5, "disagree": 0}, "on_each_pair's_order": {"agree": 9, "disagree": 0, "too_close_to_tell": 1}, "mean_difference": -0.176, "mean_absolute_difference_as_percent_of_the_mean_size": 7.8, "mean_absolute_difference_in_changes_between_members_as_percent_of_their_mean_size": 8.0}, "ωB97M-V against r²SCAN+rVV10": {"on_each_member's_sign": {"agree": 5, "disagree": 0}, "on_each_pair's_order": {"agree": 9, "disagree": 0, "too_close_to_tell": 1}, "mean_difference": -0.064, "mean_absolute_difference_as_percent_of_the_mean_size": 3.0, "mean_absolute_difference_in_changes_between_members_as_percent_of_their_mean_size": 5.5}}}]}